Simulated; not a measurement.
{"formula": "RaTi(BO3)2", "space_group": "R-3m", "property": "band gap", "method": {"name": "HSE06, without phonons or spin–orbit coupling, but for the values that name the coupling", "program": "dft", "known_error": "In our tests on 25 oxides of early transition metals to which it gave 2 to 4 eV, HSE06 missed the measured gap, mostly an edge of absorption, by 0.4 eV on average, and was usually too wide."}, "notes": ["The change that spin–orbit coupling makes to the gap is from HSE06 made self-consistent with it.", "Coordinates of k are in the reciprocal axes of the conventional cell.", "The remaining notes are on the crystal's structure and ground state.", "Nearly all the compounds of Ra from which the hull is built are copies of like elements' compounds, so a missing competing phase is likelier than usual."], "values": {"band_gap_eV": 3.88, "gap_type": "direct", "valence_top_at": "Γ", "conduction_bottom_at": "Γ", "least_direct_gap_eV": 3.88, "band_gap_with_spin_orbit_eV": 3.88, "least_direct_gap_with_spin_orbit_eV": 3.88}, "structure": {"cell": {"a": 5.093, "c": 16.492}, "sites": [["Ra", "3a", 0, 0, 0], ["Ti", "3b", 0, 0, 0.5], ["B", "6c", 0, 0, 0.2336], ["O", "18h", 0.1552, 0.8448, 0.2366]], "relaxed_in": "r²SCAN", "starting_structure": "a guess, made by putting other elements into another crystal's structure, with its cell estimated from like compounds, by learned potentials and a fit to DFT's volumes"}, "ground_state": {"method": "r²SCAN", "program": "dft", "energy_above_hull_meV_per_atom": 0, "band_gap_eV": 2.57, "band_gap_with_spin_orbit_eV": 2.57, "magnetic_order": "none"}, "notes_on_the_results": {"notes": ["The conduction bands are as low at the zone-boundary point k = (0, 0, 1.5), to within 0.01 eV.", "The remaining notes are on the crystal's structure and ground state.", "The crystal's relaxation began in space group R-3 with 10 atoms in the primitive cell, and ended within 0.03 Å of the higher symmetry of space group R-3m."]}, "run_times": {"this_property": ["HSE06 single point with band energies (10 atoms, 81 k-points, bands at 3 k-points): 35 s on 16 vCPUs (Intel Xeon).", "HSE06 single point (10 atoms, 32 k-points): 9 s on 16 vCPUs (Intel Xeon).", "HSE06+SOC single point (10 atoms, 32 k-points): 2.6 min on 16 vCPUs (Intel Xeon).", "Together these used 53 vCPU-minutes."]}}